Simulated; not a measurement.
{"series": "Pairs of Y on a site of Al with a defect between the sites in wurtzite AlN, at the charge -1", "what_changes": "the partner", "about": "These values are gathered from the members' own records, and the series may have further members that aren't given here. A pair of members is compared in the methods that have both. The methods disagree on it if two put it in opposite orders, each by more than any stated margin, and it's otherwise too close to tell if one is within that margin. Signs are counted likewise. A percentage is null where the mean size is within the margin. Agreement between methods doesn't show that they're right.", "quantities": [{"quantity": "the relaxation volume with the Fermi level tied to the valence band's edge, in Å³", "methods_and_checks": ["Plane-wave PAW DFT, from supercells' stresses, with each method on its own lattice. Against measurements, and as a share of their mean size, HSE06 missed the volumes of 12 dopants in Si, Ge, GaAs and diamond by 20% on average, the pressure shifts of 16 levels in Si, Ge, GaAs and InP by 19%, and the traceless dipoles of 6 defects in Si and diamond by 26%, with every clear sign right. Most of those levels' shifts are largely the band's own. No other host was checked, and so no oxide or nitride."], "members": [{"member": "an interstitial H", "HSE06": 16.2, "DD-r²SCAN": 16.3, "r²SCAN": 16.3}, {"member": "an interstitial N", "HSE06": 23.2, "DD-r²SCAN": 23.2, "r²SCAN": 23.4}], "agreement": {"margin": 0.7, "all methods": {"on_each_member's_sign": {"agree": 2, "disagree": 0}, "on_each_pair's_order": {"agree": 1, "disagree": 0}}, "DD-r²SCAN against HSE06": {"on_each_member's_sign": {"agree": 2, "disagree": 0}, "on_each_pair's_order": {"agree": 1, "disagree": 0}, "mean_difference": 0.05, "mean_absolute_difference_as_percent_of_the_mean_size": 0.3, "mean_absolute_difference_in_changes_between_members_as_percent_of_their_mean_size": 1.4}, "r²SCAN against HSE06": {"on_each_member's_sign": {"agree": 2, "disagree": 0}, "on_each_pair's_order": {"agree": 1, "disagree": 0}, "mean_difference": 0.15, "mean_absolute_difference_as_percent_of_the_mean_size": 0.8, "mean_absolute_difference_in_changes_between_members_as_percent_of_their_mean_size": 1.4}}}]}